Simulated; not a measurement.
{"formula": "Ba7Cu3", "space_group": "P6_3mc", "property": "Bader charges", "method": {"name": "r²SCAN, with Bader's analysis of the density", "program": "our DFT code", "known_error": "In our tests on over 100 crystals, our DFT code's and VASP's mean charges of an element differed by 0.01 e in the median, and by about 0.3 e at most, in perchlorates, where our DFT code's match a calculation with all the electrons."}, "notes": ["Sites are numbered by element in the order of the structure's list, and are given only where an element's atoms differ by 0.05 e or more.", "A Bader charge is not an oxidation state: in a salt it's usually smaller, and in an alloy it also counts how the atoms share the space.", "Our own script averages the atoms' charges, and gives any maximum of the density on a bond between two like atoms of a non-metal or metalloid to those atoms.", "Electrons between the atoms, as in an electride, count as an atom's unless the density has a maximum there."], "caution": "The crystal's structure or ground state is in some doubt; see the notes after the results.", "structure": {"cell": {"a": 11.575, "c": 7.642}, "sites": [["Ba", "2b", "1/3", "2/3", 0], ["Ba", "6c", 0.1242, 0.8758, 0.2052], ["Ba", "6c", 0.4581, 0.5419, 0.5493], ["Cu", "6c", 0.189, 0.811, 0.8024]], "relaxed_in": "r²SCAN", "starting_structure": "a guess, made by putting other elements into a known structure and scaling its cell"}, "values": {"mean_charges_e": {"Ba": 0.69, "Cu": -1.58}, "charges_of_unlike_sites_e": {"Ba1": 0.68, "Ba2": 0.74, "Ba3": 0.65}, "mean_basin_volumes_Å3": {"Ba": 43.8, "Cu": 44.7}, "electrons_outside_the_atoms_per_formula_unit": 0.1}, "ground_state": {"method": "r²SCAN", "program": "our DFT code", "energy_above_hull_meV_per_atom": 75, "magnetic_order": "ferrimagnetic", "kind_of_order_is_decided_in_this_method": false}, "notes_on_the_results": {"notes": ["The density has maxima away from the nuclei, whose 0.10 electrons per formula unit belong to no atom.", "The remaining notes are on the crystal's structure and ground state.", "The magnetic order is undecided, since a rougher run with opposed spins, which are slight within the atomic spheres, ended near or below parallel spins and wasn't followed up. DFT often gives a metal weak moments that the real one lacks, so this one's may not be real.", "In its magnetic order, a distortion strains the crystal by up to 0.4% and shifts atoms by up to 0.08 Å, which is averaged out in the structure that is given."]}, "run_times": {"this_property": ["Our DFT code, r²SCAN single point with Bader charges, with its SCF unconverged (20 atoms, 175 k-points, spin-polarised): 19 min on 16 vCPUs (AMD EPYC).", "Our DFT code, r²SCAN single point with Bader charges (20 atoms, 175 k-points, spin-polarised): 30 min on 32 vCPUs (Intel Xeon).", "Together these used 21 vCPU-hours."]}}